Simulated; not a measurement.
{"material": "amorphous Ge₃₄Se₆₆", "family": "chalcogenide glasses", "design": {"Ge": 34, "As": 0, "Sb": 0, "Si": 0, "Ga": 0, "chalcogens": {"Se": 100}}, "nominal_atomic_percent": {"Ge": 34, "Se": 66.0}, "method": "One small cell of this glass, which a learned potential quenched from the melt. r²SCAN-D3 in the DFT code relaxed the atoms without spin, in a cell whose volume the potential had set, and HSE06 was run on the result. A gap lies between a cell's highest filled and lowest empty levels at Γ. The gap without tail states leaves about four orbitals per hundred atoms out of each band. The formation energy is from the elements' crystals, with no correction. The quench is many orders of magnitude faster than any real melt's, and the glass has no hydrogen or pores, so a deposited film may be denser or lighter. This composition may crystallise or unmix when it is really melted. In tests r²SCAN-D3 lowered the potential's resting cells by 20 to 75 meV/atom, so the potential's structures are approximate.", "check_against_measurements": "None of these values has been checked against measurements.", "atoms_in_the_cell": {"Ge": 27, "Se": 52}, "shows_crystalline_order": false, "formation_energy_ev_per_atom": -0.17, "r2scan_gap_ev": 0.341, "r2scan_gap_without_tail_states_ev": 1.835, "hse06_gap_ev": 0.702, "hse06_gap_without_tail_states_ev": 2.359, "relaxation": {"converged": true, "steps": 21, "energy_change_ev": -1.401, "largest_force_left_ev_per_angstrom": 0.045}, "structure_from_the_learned_potential": {"cubic_cell_side_angstrom": 13.635, "positions_angstrom": {"Ge": [[6.784, 12.456, 3.384], [9.336, 8.263, 6.058], [7.789, 6.038, 1.962], [9.694, 11.216, 10.789], [9.726, 5.186, 5.958], [11.831, 8.565, 12.621], [12.377, 2.408, 1.688], [4.193, 5.691, 8.385], [0.692, 0.87, 8.834], [1.095, 2.239, 13.031], [4.929, 4.692, 2.565], [13.085, 13.268, 6.054], [10.255, 11.438, 4.174], [3.166, 4.62, 5.591], [6.699, 13.42, 6.366], [1.369, 4.256, 2.315], [13.575, 11.176, 2.885], [1.599, 9.242, 0.577], [11.14, 2.217, 7.756], [9.471, 6.475, 12.724], [7.051, 4.255, 12.686], [8.076, 0.605, 9.927], [4.371, 9.036, 9.904], [7.12, 3.367, 7.724], [6.536, 9.924, 7.819], [7.498, 13.242, 13.548], [9.657, 11.033, 0.752]], "Se": [[10.907, 13.616, 6.994], [12.399, 1.833, 12.937], [1.47, 9.985, 4.244], [3.89, 9.124, 13.488], [3.17, 5.098, 0.995], [2.865, 3.804, 7.816], [11.632, 9.855, 2.776], [0.99, 1.355, 6.54], [9.537, 4.144, 12.636], [9.134, 2.914, 9.028], [8.03, 0.513, 4.517], [7.87, 11.927, 7.855], [2.744, 1.306, 9.975], [4.396, 3.107, 4.251], [6.751, 8.731, 9.865], [10.024, 6.846, 4.245], [12.687, 2.427, 9.563], [8.08, 10.46, 3.032], [9.637, 6.677, 7.808], [6.309, 5.011, 9.248], [10.737, 7.483, 0.825], [1.587, 8.16, 2.72], [11.594, 3.713, 5.952], [0.486, 7.938, 12.514], [5.796, 6.778, 3.176], [0.991, 11.531, 0.778], [6.888, 3.628, 1.586], [7.753, 11.032, 12.589], [5.657, 13.154, 1.415], [10.68, 10.15, 6.302], [5.143, 12.148, 5.081], [11.655, 10.946, 12.487], [1.057, 4.914, 4.583], [2.194, 0.331, 12.058], [7.664, 4.077, 5.525], [1.426, 1.893, 1.83], [7.005, 8.705, 5.837], [0.181, 12.194, 9.234], [4.175, 10.255, 7.869], [10.171, 13.589, 10.935], [0.488, 11.366, 7.026], [1.703, 4.271, 12.21], [3.625, 10.527, 11.63], [12.864, 4.83, 1.553], [9.554, 13.481, 1.03], [7.159, 6.902, 13.202], [4.297, 6.627, 6.199], [5.633, 1.475, 7.665], [12.865, 13.301, 3.686], [10.468, 7.6, 10.897], [3.104, 7.011, 10.063], [6.736, 1.222, 11.981]]}}, "structure_relaxed_by_dft": {"cubic_cell_side_angstrom": 13.635, "positions_angstrom": {"Ge": [[6.777, 12.347, 3.381], [9.304, 8.099, 6.0], [7.711, 6.245, 1.609], [9.663, 11.197, 10.871], [9.815, 5.048, 6.014], [11.869, 8.633, 12.762], [12.458, 2.269, 1.984], [4.125, 5.75, 8.162], [1.05, 0.951, 9.201], [1.041, 1.801, 13.182], [4.756, 5.054, 2.283], [13.055, 13.166, 6.353], [10.163, 11.53, 4.387], [2.928, 4.846, 5.422], [6.547, 13.323, 6.32], [1.164, 4.46, 2.078], [13.614, 11.201, 3.001], [1.778, 9.342, 0.611], [11.304, 2.108, 8.034], [9.532, 6.523, 12.553], [7.013, 4.313, 12.386], [7.987, 0.609, 9.941], [4.577, 8.923, 9.835], [7.097, 3.267, 7.486], [6.508, 9.829, 7.574], [7.547, 13.284, 0.02], [9.789, 11.191, 0.961]], "Se": [[10.825, 13.521, 6.952], [12.487, 1.042, 13.44], [1.433, 9.853, 4.273], [4.05, 9.257, 13.514], [2.891, 5.488, 0.823], [2.657, 3.966, 7.625], [11.514, 10.076, 2.615], [0.852, 1.373, 6.849], [9.494, 4.183, 12.674], [8.98, 2.833, 8.94], [8.079, 0.294, 4.584], [7.503, 11.954, 8.015], [3.229, 0.969, 10.217], [4.352, 3.522, 4.06], [6.934, 8.659, 9.606], [10.09, 6.661, 4.27], [13.382, 2.683, 10.265], [8.234, 10.41, 2.943], [9.524, 6.579, 7.813], [6.227, 4.964, 8.917], [10.492, 7.657, 0.804], [1.647, 8.13, 2.684], [11.671, 3.664, 6.135], [0.545, 8.112, 12.614], [5.698, 7.132, 2.745], [1.041, 11.579, 0.913], [6.641, 3.908, 1.335], [7.879, 10.982, 12.924], [5.673, 13.158, 1.486], [10.49, 10.074, 6.352], [5.055, 12.016, 4.994], [11.523, 11.021, 12.693], [0.841, 5.06, 4.352], [2.39, 0.043, 12.197], [7.766, 4.0, 5.368], [1.51, 2.074, 1.963], [6.994, 8.589, 5.62], [0.029, 12.426, 9.557], [4.148, 10.038, 7.776], [10.116, 13.568, 10.911], [0.465, 11.374, 7.512], [1.315, 3.669, 11.763], [3.951, 10.494, 11.516], [12.683, 4.724, 1.229], [9.589, 13.565, 1.259], [7.196, 6.984, 12.693], [3.894, 6.906, 6.091], [5.427, 1.548, 7.285], [13.251, 13.309, 3.952], [10.918, 7.534, 10.886], [3.361, 6.907, 10.102], [6.862, 1.316, 12.175]]}}, "run_times": ["a learned potential's quench at 0.5 K/ps in LAMMPS, 4 melts to a run, 4 runs (400 atoms): 6,774 to 6,803 s each on 4 vCPUs (AMD EPYC).", "a learned potential's quench of 6 small cells in LAMMPS (80 atoms): 229 s on 4 vCPUs (AMD EPYC).", "r²SCAN-D3 relaxation, 6 runs (79 to 80 atoms): 185 to 613 s each on 16 vCPUs (AMD EPYC).", "r²SCAN-D3 single point, 6 runs (79 to 80 atoms): 13 to 25 s each on 16 vCPUs (AMD EPYC, Intel Xeon).", "HSE06 single point, 6 runs (79 to 80 atoms): 43 to 56 s each on 16 vCPUs (AMD EPYC, Intel Xeon)."]}